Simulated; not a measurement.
{"property": "nucleation of a metal on a surface: a small cluster, flat against heaped", "metal": "Co", "atoms": 2, "substrate": "bare monoclinic ZrO₂(-111)", "series": ["Co clusters on bare monoclinic ZrO₂(-111), by the number of atoms", "Clusters of 2 atoms on bare monoclinic ZrO₂(-111), by the metal", "Clusters of 2 Co atoms, by the substrate"], "slab": "The slab was cut from the bulk crystal, with 3 trilayers, of which the lowest is held. Its back is bare and relaxed. Its cell has 108 atoms.", "method": "Plane-wave PAW DFT, with a dipole correction, a 2×2 k-mesh and 0.03 eV of Gaussian smearing, from which the energies are extrapolated to none. r²SCAN+rVV10 (cutoff 570 eV) chose the structures. PBEsol (510 eV) and rev-vdW-DF2 (510 eV) relaxed those again wherever they give a value, with no wider search. All are on r²SCAN+rVV10's lattice. HSE06+D3(BJ) (510 eV) gives single points on r²SCAN+rVV10's structures. In the DFT code each final energy had a search for lower electronic states with collinear spins, which doesn't try every magnetic order. There is no spin–orbit, zero-point or thermal term, and no vibrations were calculated. The free atom is in each method's lowest state, which needn't be the real atom's.", "search": "The learned potentials PET-MAD-S v1.6.0 and PET-OMat-S v1.0.0 (with D3) and a third one relaxed 350 random, grown and altered starts, and any that split or came within 4.3 Å of its periodic image was dropped. r²SCAN+rVV10 at 450 eV on a 1×1 k-mesh shifted off Γ began to relax 18 of their low structures, and went on with 8, of which 1 had the full settings. A potential also chose some of the relaxations' steps, but every structure here ends on DFT's own forces (at most 0.06 eV/Å, or 0.08 in the other relaxed methods).", "definitions": "A cluster is heaped if an atom sits on top of others, or stands over 1.2 Å above one and clearly further from the slab, so an upright one counts. Any other is called flat, and can be tilted, puckered or even three-dimensional. Either may be a saddle. One under which a bond of the slab has parted counts apart, as reacted. Reactions, alloying and defects weren't searched for. But for their difference, the energies are of the lower of flat and heaped, and a positive binding is a gain.", "known_errors": "This method missed our own marks against measurements. In r²SCAN+rVV10, dimers' binding on metals had a median error of 47% (0.09 eV; always guessing the measured median gives 34%), too strong in 6 of 14, with the right sign in 10 of 11 changes over 0.1 eV. Lone atoms' binding, nearly all on metals, had a median error of 26% (0.53 eV; always guessing the measured median gives 15%), too strong in 21 of 26, with the right sign in 48 of 62 changes over 0.1 eV. Whether the flat cluster of six is the lower gave the observed wetting in 50 of 59 pairs, and wrongly said 'wets' in 9 and 'does not wet' in 0, while guessing that metals alone are wetted gets 50. No nitride, silica or passivated face was among these. A search of twice the effort from another seed, on 25 random pairs of this sort, ended over 0.1 eV lower for 8 of 129 structures and as much higher for 1 (by at most 1.2 eV, or 11% of that one's binding against free atoms). It found 6 forms that the first hadn't, and missed 3. With a denser mesh (and a metal one layer thicker) or a wider sheet, the binding per atom of 12 clusters of four against free atoms moved by at most 0.09 eV (2%). Heaped less flat moved by at most 0.11 eV (10% of its mean size), but for one case whose new search missed the lowest heap, by 2.0 eV.", "doubts": ["Some of these results are doubtful; see the notes after them."], "energies_eV": {"binding per atom, against lone adatoms": {"r²SCAN+rVV10": 0.67, "PBEsol": 1.03, "rev-vdW-DF2": 0.93, "HSE06+D3(BJ)": 0.61}, "binding of the last atom, against a lone adatom": {"r²SCAN+rVV10": 1.34, "PBEsol": 2.06, "rev-vdW-DF2": 1.87, "HSE06+D3(BJ)": 1.21}, "energy per atom over the bulk metal": {"r²SCAN+rVV10": 2.16, "PBEsol": 2.66, "rev-vdW-DF2": 2.45}, "binding per atom, against free atoms": {"r²SCAN+rVV10": 2.73, "PBEsol": 3.16, "rev-vdW-DF2": 2.72, "HSE06+D3(BJ)": 2.14}}, "agreement_on_the_sign": {"binding per atom, against lone adatoms": "all 4 methods agree"}, "forms_not_found": {"heaped": "Of the heaped structures that r²SCAN+rVV10 followed, 7 became flat."}, "structures_in_r²SCAN+rVV10": {"surface_cell_ang": [[11.97, 0.0], [-4.98, 11.11]], "flat": {"shape": "a line", "raised_atoms": 0, "distances_between_neighbours_ang": [2.41], "each_atom's_nearest_in_the_slab_ang": ["O 2.00, O 2.13", "O 1.96"], "heights_over_the_clean_slab's_highest_atom_but_H_ang": [0.62, 0.99], "largest_move_of_a_slab_atom_but_H_ang": 0.3, "bader_charge_e": 0.31, "atoms'_Hirshfeld_moments_muB": [2.1, 2.1], "moment_of_the_cell_muB": 4.0, "highest_filled_and_lowest_empty_level_on_the_mesh_from_the_vacuum_eV": [-4.49, -2.96], "binding_within_the_cluster_lifted_off_and_frozen_eV": 1.86, "binding_of_that_frozen_cluster_to_the_slab_eV": 3.61, "distance_to_its_periodic_image_ang": 10.1, "atoms_from_its_middle_ang": ["Co -0.88 0.80 -0.19", "Co 0.88 -0.80 0.19"], "nearest_slab_atoms_ang": ["O 1.78 -1.88 -1.19", "O -1.19 2.69 -0.76", "O -1.39 0.48 -2.24", "Zr -0.19 -1.34 -2.15", "Zr 0.03 2.08 -2.34", "Zr 2.97 0.17 -1.66", "Zr -3.37 -0.16 -1.98", "O 1.86 2.09 -1.30", "O 1.10 0.18 -2.94", "O -2.12 -1.90 -1.82"]}}, "states_in_HSE06+D3(BJ)": {"flat": {"moment_of_the_cell_muB": 4.0, "highest_filled_and_lowest_empty_level_on_the_mesh_from_the_vacuum_eV": [-5.16, -2.52]}, "clean slab": {"band_edges_from_the_vacuum_on_a_2x2_mesh_through_Gamma_eV": [-7.54, -2.34]}}, "lone_adatom": {"binding_against_the_free_atom_eV": {"r²SCAN+rVV10": 2.06, "PBEsol": 2.12, "rev-vdW-DF2": 1.79, "HSE06+D3(BJ)": 1.53}, "in_r²SCAN+rVV10": {"each_atom's_nearest_in_the_slab_ang": ["O 1.92"], "heights_over_the_clean_slab's_highest_atom_but_H_ang": [0.76], "largest_move_of_a_slab_atom_but_H_ang": 0.19, "bader_charge_e": 0.2, "atoms'_Hirshfeld_moments_muB": [2.7], "moment_of_the_cell_muB": 3.0, "highest_filled_and_lowest_empty_level_on_the_mesh_from_the_vacuum_eV": [-4.47, -2.85]}}, "free_atom's_unpaired_electrons": {"r²SCAN+rVV10": 3.0, "PBEsol": 3.0, "rev-vdW-DF2": 3.0, "HSE06+D3(BJ)": 3.0}, "bulk_metal_cohesive_energy_eV": {"r²SCAN+rVV10": 4.89, "PBEsol": 5.82, "rev-vdW-DF2": 5.17}, "fcc_Co_over_the_hcp_that_is_the_reference_eV": {"r²SCAN+rVV10": -0.04, "PBEsol": 0.02, "rev-vdW-DF2": 0.02}, "clean_slab_in_r²SCAN+rVV10": {"band_edges_from_the_vacuum_on_a_2x2_mesh_through_Gamma_eV": [-6.85, -2.73]}, "notes_on_the_results": {"doubts": ["With 1 Co a reacted structure lies lower in r²SCAN+rVV10, so the intact ones that the energies use are only metastable."]}, "run_times": ["relaxations with a learned potential, and not DFT, 5 runs (109 to 110 atoms): 1 to 9 s each on one shared H100.", "search for a cluster's structures on the learned potential PET-MAD-S v1.6.0, 2 runs (109 to 110 atoms): 355 to 819 s each on 8 vCPUs (AMD EPYC).", "search for a cluster's structures on the learned potential PET-OMat-S v1.0.0, 2 runs (109 to 110 atoms): 244 to 362 s each on 8 vCPUs (AMD EPYC, Intel Xeon).", "r²SCAN+rVV10 points of a first look at a cluster, in the DFT code, 10 runs (109 to 110 atoms): 232 to 1,865 s each on 8 vCPUs (AMD EPYC, AMD EPYC 9755, Intel Xeon).", "r²SCAN+rVV10 points of a first look at a cluster (first steps chosen on PET-MAD-S v1.6.0, corrected to them), in the DFT code, 11 runs (109 to 110 atoms): 271 to 843 s each on 8 vCPUs (AMD EPYC, AMD EPYC 9755, Intel Xeon).", "r²SCAN+rVV10 points of a first look at a cluster (first steps chosen on PET-OMat-S v1.0.0, corrected to them), in the DFT code, 9 runs (109 to 110 atoms): 294 to 1,012 s each on 8 vCPUs (AMD EPYC, AMD EPYC 9755, Intel Xeon).", "r²SCAN+rVV10 points that relax a cluster, in the DFT code, 3 runs (109 to 110 atoms): 281 to 847 s each on 8 vCPUs (Intel Xeon).", "r²SCAN+rVV10 points that relax a cluster (first steps chosen on PET-OMat-S v1.0.0, corrected to them), in the DFT code, 3 runs (109 to 110 atoms): 376 to 1,499 s each on 8 vCPUs (Intel Xeon).", "r²SCAN+rVV10 points that relax a cluster (first steps chosen on PET-MAD-S v1.6.0, corrected to them), in the DFT code, 8 runs (109 to 110 atoms): 171 to 2,882 s each on 8 vCPUs (AMD EPYC, Intel Xeon).", "r²SCAN+rVV10 points that relax a cluster, with the search for lower states, in the DFT code, 2 runs (109 to 110 atoms): 1,416 to 2,309 s each on 16 vCPUs (Intel Xeon).", "PBEsol points that relax a cluster, with the search for lower states, in the DFT code, 2 runs (109 to 110 atoms): 589 to 774 s each on 16 vCPUs (AMD EPYC).", "rev-vdW-DF2 points that relax a cluster, with the search for lower states, in the DFT code, 2 runs (109 to 110 atoms): 685 to 1,435 s each on 16 vCPUs (Intel Xeon).", "HSE06+D3(BJ) single point of a cluster on its slab, with the search for lower states, in the DFT code (110 atoms): 159 s on one H100.", "r²SCAN+rVV10 single points of a cluster lifted off its slab, with the search for lower states, in the DFT code (2 atoms): 704 s on 8 vCPUs (Intel Xeon).", "r²SCAN+rVV10 relaxation of a clean slab (108 atoms): 645 s on 16 vCPUs (Intel Xeon).", "test of whether clusters break a slab's bonds, on the learned potential PET-MAD-S v1.6.0 (112 atoms): 383 s on 4 vCPUs (AMD EPYC).", "test of whether clusters break a slab's bonds, on the learned potential PET-OMat-S v1.0.0 (112 atoms): 247 s on 4 vCPUs (AMD EPYC).", "drawing of a cluster's random starts, 14 runs (109 to 114 atoms): 2 to 5 s each on 4 vCPUs (AMD EPYC, Intel Xeon).", "r²SCAN+rVV10 points that relax a cluster, with the search for lower states (first steps chosen on PET-MAD-S v1.6.0, corrected to them), in the DFT code (109 atoms): 518 s on 16 vCPUs (AMD EPYC).", "PBEsol relaxation of a clean slab, 2 runs (108 atoms): 99 to 206 s each on 16 vCPUs (Intel Xeon).", "rev-vdW-DF2 relaxation of a clean slab, 2 runs (108 atoms): 133 to 231 s each on 16 vCPUs (Intel Xeon).", "HSE06+D3(BJ) single point of a cluster on its slab, with the search for lower states, in the DFT code (109 atoms): 4,745 s on 32 vCPUs (AMD EPYC 9755).", "r²SCAN+rVV10 single point of a clean slab, with the search for lower states, in the DFT code (108 atoms): 522 s on 16 vCPUs (AMD EPYC 9755).", "r²SCAN+rVV10 states of a free atom in the DFT code (1 atoms): 275 s on 8 vCPUs (AMD EPYC).", "r²SCAN+rVV10 relaxation of a bulk metal in the DFT code, 2 runs (1 to 2 atoms): 14 to 17 s each on 8 vCPUs (AMD EPYC).", "r²SCAN+rVV10 single point of a clean slab, for its band edges, in the DFT code (108 atoms): 24 s on 32 vCPUs (Intel Xeon).", "PBEsol single point of a clean slab, with the search for lower states, in the DFT code (108 atoms): 89 s on 16 vCPUs (AMD EPYC).", "PBEsol states of a free atom in the DFT code (1 atoms): 52 s on 8 vCPUs (AMD EPYC).", "PBEsol relaxation of a bulk metal in the DFT code, 2 runs (1 to 2 atoms): 7 to 13 s each on 8 vCPUs (AMD EPYC).", "rev-vdW-DF2 single point of a clean slab, with the search for lower states, in the DFT code (108 atoms): 103 s on 16 vCPUs (AMD EPYC).", "rev-vdW-DF2 states of a free atom in the DFT code (1 atoms): 67 s on 8 vCPUs (AMD EPYC).", "rev-vdW-DF2 relaxation of a bulk metal in the DFT code, 2 runs (1 to 2 atoms): 10 to 15 s each on 8 vCPUs (AMD EPYC).", "HSE06+D3(BJ) single point of a clean slab, with the search for lower states, in the DFT code (108 atoms): 2,387 s on 32 vCPUs (AMD EPYC 9755).", "HSE06+D3(BJ) states of a free atom in the DFT code (1 atoms): 136 s on 8 vCPUs (AMD EPYC).", "HSE06+D3(BJ) single point of a clean slab, for its band edges, in the DFT code (108 atoms): 110 s on 32 vCPUs (Intel Xeon)."]}